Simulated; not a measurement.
{"material": "amorphous Si₇₉La₂₁ oxynitride with 18% N", "family": "silicate, aluminate and oxynitride glasses", "design": {"Al": 0, "Mg": 0, "Sr": 0, "La": 21, "Y": 0, "Sc": 0, "Ta": 0, "Ti": 0, "nitrogen": 18}, "nominal_atomic_percent": {"Si": 28.85, "La": 7.67, "O": 52.06, "N": 11.43}, "method": "One small cell of this glass, which a learned potential quenched from the melt. r²SCAN in the DFT code relaxed the atoms without spin, in a cell whose volume the potential had set, and HSE06 was run on the result. A gap lies between a cell's highest filled and lowest empty levels at Γ, so tail and defect states count. The formation energy is from the elements' crystals and O₂ and N₂ molecules, with no correction. The quench is many orders of magnitude faster than any real melt's, and the glass has no hydrogen or pores, so a deposited film may be denser or lighter. This composition may crystallise, unmix or lose nitrogen when it is really melted.", "check_against_measurements": "None of these values has been checked against measurements.", "atoms_in_the_cell": {"La": 5, "N": 9, "O": 42, "Si": 24}, "shows_crystalline_order": false, "formation_energy_ev_per_atom": -2.666, "r2scan_gap_ev": 3.956, "hse06_gap_ev": 5.09, "relaxation": {"converged": true, "steps": 7, "energy_change_ev": -0.151, "largest_force_left_ev_per_angstrom": 0.051}, "structure_from_the_learned_potential": {"cubic_cell_side_angstrom": 10.398, "positions_angstrom": {"La": [[3.075, 5.657, 0.517], [8.795, 8.402, 5.564], [6.205, 5.422, 3.604], [9.785, 0.247, 2.26], [9.678, 5.569, 2.713]], "N": [[2.62, 7.907, 3.904], [5.446, 5.465, 10.108], [0.722, 7.929, 6.123], [2.22, 10.195, 5.562], [1.7, 5.433, 7.119], [0.303, 3.089, 2.378], [8.08, 4.697, 9.339], [6.555, 2.813, 0.436], [7.603, 2.026, 8.433]], "O": [[5.688, 3.327, 2.977], [6.863, 10.053, 4.214], [4.053, 3.993, 6.818], [4.251, 6.395, 7.845], [3.32, 10.215, 3.134], [0.144, 9.223, 3.923], [6.956, 6.878, 8.228], [1.4, 5.468, 3.681], [2.26, 2.058, 3.925], [3.864, 5.884, 2.667], [8.091, 6.857, 4.036], [9.47, 6.406, 7.491], [8.427, 4.119, 4.166], [9.068, 7.3, 9.866], [4.775, 8.985, 5.099], [7.915, 9.437, 1.913], [2.003, 3.025, 8.004], [1.225, 1.196, 0.566], [5.315, 8.559, 2.624], [8.791, 10.327, 6.815], [5.62, 0.331, 9.518], [3.816, 9.419, 7.836], [7.445, 5.172, 1.595], [6.25, 0.255, 6.739], [0.871, 3.5, 5.453], [1.136, 7.367, 8.846], [9.893, 3.551, 7.676], [5.064, 8.102, 9.65], [9.793, 2.763, 10.194], [3.524, 1.364, 7.04], [7.875, 1.922, 2.854], [0.504, 9.246, 0.131], [1.523, 0.145, 8.378], [5.827, 0.707, 2.002], [1.914, 3.81, 0.287], [0.784, 6.713, 0.979], [4.726, 2.651, 8.921], [7.664, 2.097, 5.661], [9.889, 1.744, 4.343], [4.654, 1.162, 4.803], [3.175, 9.879, 10.306], [3.725, 5.882, 5.219]], "Si": [[6.122, 1.904, 9.417], [8.861, 3.213, 8.906], [7.69, 1.075, 6.964], [2.675, 10.397, 7.197], [8.395, 6.274, 8.748], [3.606, 2.775, 7.765], [5.473, 6.672, 8.942], [0.75, 2.825, 0.765], [3.097, 0.798, 4.426], [3.41, 5.49, 6.771], [2.794, 6.214, 3.873], [6.411, 2.243, 2.063], [4.014, 8.824, 3.623], [0.242, 7.635, 10.189], [6.82, 4.572, 0.199], [0.801, 2.764, 3.978], [1.647, 10.34, 9.992], [8.416, 2.535, 4.31], [0.713, 6.822, 7.333], [0.965, 3.846, 7.03], [6.506, 9.746, 2.587], [4.481, 9.576, 9.328], [1.433, 8.781, 4.874], [5.635, 10.369, 5.29]]}}, "structure_relaxed_by_dft": {"cubic_cell_side_angstrom": 10.398, "positions_angstrom": {"La": [[3.056, 5.618, 0.647], [8.774, 8.436, 5.57], [6.277, 5.387, 3.651], [9.795, 0.263, 2.247], [9.686, 5.631, 2.71]], "N": [[2.636, 7.906, 3.862], [5.445, 5.466, 10.136], [0.718, 7.857, 6.052], [2.235, 10.166, 5.554], [1.672, 5.409, 7.179], [0.314, 3.064, 2.381], [8.081, 4.711, 9.361], [6.544, 2.814, 0.432], [7.567, 2.036, 8.42]], "O": [[5.686, 3.308, 2.981], [6.89, 10.053, 4.19], [4.022, 3.996, 6.834], [4.249, 6.403, 7.862], [3.314, 10.241, 3.126], [0.16, 9.221, 3.905], [6.948, 6.897, 8.252], [1.472, 5.452, 3.597], [2.253, 2.051, 3.957], [3.972, 5.893, 2.75], [8.149, 6.84, 4.034], [9.442, 6.419, 7.482], [8.448, 4.116, 4.184], [9.078, 7.286, 9.878], [4.786, 9.002, 5.062], [7.929, 9.429, 1.894], [1.979, 2.966, 7.993], [1.228, 1.212, 0.545], [5.319, 8.594, 2.588], [8.864, 0.003, 6.828], [5.587, 0.334, 9.511], [3.787, 9.392, 7.844], [7.464, 5.136, 1.615], [6.298, 0.201, 6.719], [0.868, 3.517, 5.458], [1.102, 7.429, 8.798], [9.863, 3.548, 7.682], [5.043, 8.103, 9.676], [9.75, 2.743, 10.212], [3.548, 1.342, 7.034], [7.888, 1.907, 2.842], [0.483, 9.269, 0.124], [1.519, 0.145, 8.367], [5.834, 0.71, 1.982], [1.848, 3.84, 0.231], [0.827, 6.76, 0.953], [4.702, 2.661, 8.918], [7.629, 2.087, 5.632], [9.893, 1.735, 4.366], [4.671, 1.17, 4.806], [3.152, 9.873, 10.304], [3.675, 5.924, 5.288]], "Si": [[6.095, 1.91, 9.414], [8.835, 3.215, 8.925], [7.708, 1.082, 6.943], [2.669, 10.387, 7.19], [8.392, 6.282, 8.757], [3.583, 2.754, 7.76], [5.463, 6.668, 8.975], [0.73, 2.83, 0.762], [3.115, 0.802, 4.43], [3.384, 5.491, 6.821], [2.835, 6.208, 3.886], [6.418, 2.239, 2.064], [4.022, 8.839, 3.586], [0.249, 7.657, 10.166], [6.814, 4.579, 0.224], [0.793, 2.754, 3.989], [1.63, 10.35, 9.979], [8.424, 2.529, 4.297], [0.688, 6.812, 7.323], [0.945, 3.822, 7.052], [6.525, 9.751, 2.566], [4.451, 9.568, 9.326], [1.442, 8.76, 4.848], [5.663, 10.369, 5.264]]}}, "run_times": ["a learned potential's quench at 7 K/ps in LAMMPS, 4 melts to a run, 4 runs (397 to 400 atoms): 2,753 to 5,199 s each on 4 vCPUs (AMD EPYC, Intel Xeon).", "a learned potential's quench of 6 small cells in LAMMPS (82 atoms): 166 s on 4 vCPUs (Intel Xeon).", "r²SCAN relaxation, 6 runs (80 to 82 atoms): 24 to 63 s each on 16 vCPUs (AMD EPYC, Intel Xeon).", "r²SCAN single point, 6 runs (80 to 82 atoms): 7 to 21 s each on 16 vCPUs (AMD EPYC, Intel Xeon).", "HSE06 single point, 6 runs (80 to 82 atoms): 15 to 36 s each on 16 vCPUs (AMD EPYC, Intel Xeon)."]}